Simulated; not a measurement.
{"series": "Rh clusters on Si(110), with one H on each top Si atom", "what_changes": "the number of atoms", "about": "These values are gathered from the members' own records, and the series may have further members that aren't given here. A pair of members is compared in the methods that have both. The methods disagree on it if two put it in opposite orders, each by more than any stated margin, and it's otherwise too close to tell if one is within that margin. Signs are counted likewise. A percentage is null where the mean size is within the margin. Agreement between methods doesn't show that they're right.", "quantities": [{"quantity": "energy per atom over the bulk metal, in eV", "methods_and_checks": ["Slab DFT in our DFT code, on the lowest flat and heaped clusters that a search with learned potentials and DFT found. Each semilocal method relaxed those, and any hybrid's or VASP's values are single points. A positive binding is a gain. One that breaks or much stretches a bond of the slab counts as reacted, and is used only where no other was found, or where most clusters react. A cluster is heaped if an atom sits on top of others, or stands over 1.2 Å above one and clearly further from the slab, so an upright one counts. Any other is called flat, and can be tilted, puckered or even three-dimensional. Either may be a saddle. This method missed our own marks against measurements. In r²SCAN+rVV10, dimers' binding on metals had a median error of 47% (0.09 eV; always guessing the measured median gives 34%), too strong in 6 of 14, with the right sign in 10 of 11 changes over 0.1 eV. Lone atoms' binding, nearly all on metals, had a median error of 26% (0.53 eV; always guessing the measured median gives 15%), too strong in 21 of 26, with the right sign in 48 of 62 changes over 0.1 eV. Whether the flat cluster of six is the lower gave the observed wetting in 50 of 59 pairs, and wrongly said 'wets' in 9 and 'does not wet' in 0, while guessing that metals alone are wetted gets 50. No nitride, silica or passivated face was among these. The search can miss a form's lowest cluster, and the slab, its mesh or a sheet's cell can be too small. A search of twice the effort from another seed, on 25 random pairs whose surface mostly stays intact, ended over 0.1 eV lower for 8 of 129 structures and as much higher for 1 (by at most 1.2 eV, or 11% of that one's binding against free atoms). It found 6 forms that the first hadn't, and missed 3. With a denser mesh (and a metal one layer thicker) or a wider sheet, the binding per atom of 12 clusters of four against free atoms moved by at most 0.09 eV (2%). Heaped less flat moved by at most 0.11 eV (10% of its mean size), but for one case whose new search missed the lowest heap, by 2.0 eV."], "members": [{"member": "2 atoms", "note": "The cluster that the energies use lies wholly beneath the slab's top layer, so they say nothing of how the metal binds to this surface or wets it. The surface reacts, and a lower structure may well have been missed.", "r²SCAN+rVV10": 0.87, "PBEsol": 0.54, "rev-vdW-DF2": 1.01}, {"member": "3 atoms", "note": "The cluster that the energies use lies wholly beneath the slab's top layer, so they say nothing of how the metal binds to this surface or wets it. The surface reacts, and a lower structure may well have been missed.", "r²SCAN+rVV10": 0.6, "PBEsol": 0.28, "rev-vdW-DF2": 0.69}], "agreement": {"margin": 0.04, "all methods": {"on_each_member's_sign": {"agree": 2, "disagree": 0}, "on_each_pair's_order": {"agree": 1, "disagree": 0}}, "PBEsol against r²SCAN+rVV10": {"on_each_member's_sign": {"agree": 2, "disagree": 0}, "on_each_pair's_order": {"agree": 1, "disagree": 0}, "mean_difference": -0.325, "mean_absolute_difference_as_percent_of_the_mean_size": 44.2, "mean_absolute_difference_in_changes_between_members_as_percent_of_their_mean_size": 3.7}, "rev-vdW-DF2 against r²SCAN+rVV10": {"on_each_member's_sign": {"agree": 2, "disagree": 0}, "on_each_pair's_order": {"agree": 1, "disagree": 0}, "mean_difference": 0.115, "mean_absolute_difference_as_percent_of_the_mean_size": 15.6, "mean_absolute_difference_in_changes_between_members_as_percent_of_their_mean_size": 18.5}}}]}